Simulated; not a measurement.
{"formula": "Ba2SrCu3F14", "space_group": "C2/c", "property": "magnetic ground state among collinear orders", "method": {"name": "r²SCAN", "program": "dft", "known_error": "On insulators without a U in our tests, it told rightly whether a magnet has a net moment or is an antiferromagnet in 124 of 135, missed measured ordered moments by 0.4 μB on average, and gave an order to 9 of 22 that really have none. Its competing phases and elements may have used any of our builds. Put on one zero, their energies agreed within 0.13 meV per atom in nine of ten, but about one magnetic run in fifty ended in another state."}, "notes": ["The moments are spins alone, and a site's is that within a sphere whose radius is about 0.4 of its atom's shortest bond.", "A label such as Cu1 counts that element's sites, in the structure's order."], "caution": "Some of these results are doubtful; see the notes after them.", "values": {"magnetic_order": "antiferromagnetic", "kind_of_order_is_decided_in_this_method": true, "net_moment_μB_per_formula_unit": 0.0, "site_moments_μB": {"Cu1": [0.89, -0.89], "Cu2": [1.15, -1.15], "F1": [0.11, -0.11], "F2": [0.07, -0.07], "F3": [0.04, -0.04], "F4": [0.14, -0.14], "F5": [0.1, -0.1], "F6": [0.11, -0.11], "F7": [0.13, -0.13]}, "list_of_orders": [{"order": "the ground state's order (spins opposed in all of the Cu1–Cu2 pairs at 3.60 Å and none at 3.75 Å)", "energy_meV_per_magnetic_atom": -19.3}, {"order": "spins opposed in half of the Cu1–Cu2 pairs at 3.60 Å, half at 3.75 Å and none of the Cu2–Cu2 pairs at 4.92 Å", "energy_meV_per_magnetic_atom": -2.5}, {"order": "spins opposed in half of the Cu1–Cu2 pairs at 3.60 Å, half at 3.75 Å and all of the Cu2–Cu2 pairs at 4.92 Å", "energy_meV_per_magnetic_atom": -2.3}, {"order": "spins opposed in all of the Cu1–Cu2 pairs at 3.60 Å and all at 3.75 Å", "energy_meV_per_magnetic_atom": 0}]}, "structure": {"cell": {"a": 13.675, "b": 5.336, "c": 14.894, "beta": 92.94}, "sites": [["Ba", "8f", 0.1956, 0.4558, 0.1152], ["Sr", "4e", 0, 0.9269, 0.25], ["Cu", "4a", 0, 0, 0], ["Cu", "8f", 0.1189, 0.4815, 0.3784], ["F", "8f", 0.0118, 0.469, 0.6612], ["F", "8f", 0.067, 0.0473, 0.1108], ["F", "8f", 0.0789, 0.2961, 0.4804], ["F", "8f", 0.1121, 0.2167, 0.9476], ["F", "8f", 0.1381, 0.1935, 0.3056], ["F", "8f", 0.164, 0.317, 0.7819], ["F", "8f", 0.2468, 0.4533, 0.4286]], "relaxed_in": "r²SCAN", "starting_structure": "a guess, made by putting other elements into another crystal's structure, and relaxing or resizing it with learned potentials"}, "ground_state": {"method": "r²SCAN", "program": "dft", "energy_above_hull_meV_per_atom": 0}, "notes_on_the_results": {"notes": ["By their coarse meshes of k-points, the list's energies can be several meV off.", "The crystal's relaxation moved far from the starting structure.", "Spins are opposed in all of the Cu1–Cu2 pairs at 3.58 Å and in none at 3.73 Å.", "This is the lowest state found from 21 collinear starts. The list's distances and energies, per Cu, are from rougher runs with fewer k-points, on the structure relaxed from parallel spins. With the two compared states relaxed and with the full k-points, this state lies 28 meV per Cu below the state that parallel spins led to. Some spins of a parallel start turned over by themselves, so there is no relaxed parallel state to compare with. The list leaves out further states, from −1.1 up.", "Without a U, the gap in r²SCAN of a compound with moments on an open d shell can be several times too narrow."]}}